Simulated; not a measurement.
{"formula": "Pd12Au6In", "space_group": "R-3", "property": "Bader charges", "method": {"name": "r²SCAN, with Bader's analysis of the density", "program": "our DFT code", "known_error": "In our tests on over 100 crystals, our DFT code's and VASP's mean charges of an element differed by 0.01 e in the median, and by about 0.3 e at most, in perchlorates, where our DFT code's match a calculation with all the electrons."}, "notes": ["A Bader charge is not an oxidation state: in a salt it's usually smaller, and in an alloy it also counts how the atoms share the space.", "Our own script averages the atoms' charges, and gives any maximum of the density on a bond between two like atoms of a non-metal or metalloid to those atoms.", "Electrons between the atoms, as in an electride, count as an atom's unless the density has a maximum there.", "The values leave out spin–orbit coupling."], "structure": {"cell": {"a": 12.31, "c": 6.916}, "sites": [["Pd", "18f", 0.0174, 0.1393, 0.6672], ["Pd", "18f", 0.0714, 0.5615, 0.6661], ["Au", "18f", 0.034, 0.279, 0.3331], ["In", "3a", 0, 0, 0]], "relaxed_in": "r²SCAN", "starting_structure": "a guess, made by putting other elements into another crystal's structure, and relaxing or resizing it with learned potentials"}, "values": {"mean_charges_e": {"Pd": -0.02, "Au": -0.11, "In": 0.89}, "mean_basin_volumes_Å3": {"Pd": 15.4, "Au": 17.2, "In": 14.3}}, "ground_state": {"method": "r²SCAN", "program": "our DFT code", "energy_above_hull_meV_per_atom": 4, "magnetic_order": "none"}, "run_times": {"this_property": ["Our DFT code, r²SCAN single point with Bader charges (19 atoms, 7×7×7 k-mesh): 14 s on 16 vCPUs (AMD EPYC)."]}}